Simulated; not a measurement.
{"series": "Adsorption of compounds of C on Si(111), with one CH₃ on each top Si atom", "what_changes": "the ligands", "about": "These values are gathered from the members' own records, and the series may have further members that aren't given here. A pair of members is compared in the methods that have both. The methods disagree on it if two put it in opposite orders, each by more than any stated margin, and it's otherwise too close to tell if one is within that margin. Signs are counted likewise. A percentage is null where the mean size is within the margin. Agreement between methods doesn't show that they're right.", "quantities": [{"quantity": "adsorption energy, in eV", "methods_and_checks": ["Plane-wave PAW DFT, with one adsorbate in a periodic slab's cell. A learned potential proposed the poses, r²SCAN+rVV10 relaxed the best, and the other functionals took its lowest structure, which they relaxed again on metals and left as it was elsewhere, so another form may be lower in them. Each value is for the lowest structure found in which the adsorbate stays whole, counted from the clean slab and the free adsorbate, and is negative for binding. A member that reacted in every start, or in effect in its lowest structure, is missing. Reactions weren't searched for and no barrier was calculated, so a member with no remark on a lower product may be only metastable too. Members can also differ in their cell, as each one's coverage shows, and unlike surfaces in their slab's thickness and in how fully they're ended."], "members": [{"member": "CH4", "note": "0.9 per nm²; no bond to the surface; its class is unchecked against measurements", "r²SCAN+rVV10": -0.1, "rev-vdW-DF2": -0.1, "RPBE-D3": -0.11, "HSE06-D3": -0.11, "ωB97M-V": -0.11}, {"member": "CHF3", "note": "0.9 per nm²; no bond to the surface; its class is unchecked against measurements", "r²SCAN+rVV10": -0.18, "rev-vdW-DF2": -0.13, "RPBE-D3": -0.12, "HSE06-D3": -0.13, "ωB97M-V": -0.17}, {"member": "CF4", "note": "0.9 per nm²; no bond to the surface; its class is unchecked against measurements", "r²SCAN+rVV10": -0.16, "rev-vdW-DF2": -0.12, "RPBE-D3": -0.1, "HSE06-D3": -0.11, "ωB97M-V": -0.16}], "agreement": {"margin": 0.05, "all methods": {"on_each_member's_sign": {"agree": 3, "disagree": 0}, "on_each_pair's_order": {"agree": 0, "disagree": 0, "too_close_to_tell": 3}}, "rev-vdW-DF2 against r²SCAN+rVV10": {"on_each_member's_sign": {"agree": 3, "disagree": 0}, "on_each_pair's_order": {"agree": 0, "disagree": 0, "too_close_to_tell": 3}, "mean_difference": 0.03, "mean_absolute_difference_as_percent_of_the_mean_size": 20.5, "mean_absolute_difference_in_changes_between_members_as_percent_of_their_mean_size": 62.5}, "RPBE-D3 against r²SCAN+rVV10": {"on_each_member's_sign": {"agree": 3, "disagree": 0}, "on_each_pair's_order": {"agree": 0, "disagree": 0, "too_close_to_tell": 3}, "mean_difference": 0.0367, "mean_absolute_difference_as_percent_of_the_mean_size": 29.5, "mean_absolute_difference_in_changes_between_members_as_percent_of_their_mean_size": 87.5}, "HSE06-D3 against r²SCAN+rVV10": {"on_each_member's_sign": {"agree": 3, "disagree": 0}, "on_each_pair's_order": {"agree": 0, "disagree": 0, "too_close_to_tell": 3}, "mean_difference": 0.03, "mean_absolute_difference_as_percent_of_the_mean_size": 25.0, "mean_absolute_difference_in_changes_between_members_as_percent_of_their_mean_size": 75.0}, "ωB97M-V against r²SCAN+rVV10": {"on_each_member's_sign": {"agree": 3, "disagree": 0}, "on_each_pair's_order": {"agree": 1, "disagree": 0, "too_close_to_tell": 2}, "mean_difference": 0.0, "mean_absolute_difference_as_percent_of_the_mean_size": 4.5, "mean_absolute_difference_in_changes_between_members_as_percent_of_their_mean_size": 25.0}}}]}